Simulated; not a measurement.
{"property": "how strain changes a point defect's energies", "host": "wurtzite GaN", "formula": "GaN", "defect": "an interstitial Ti", "symbol": "Ti_i", "method": "Plane-wave PAW DFT, in a supercell of 300 sites with one k-point at Γ, Gaussian smearing of 0.01 eV and no symmetry, at 0 K and without vibrations, dispersion or spin–orbit coupling. Each charge starts from its own lowest site, structure and spin, which a search of many sites, rebonded shapes and random moves had found in r²SCAN and HSE06, without strain. HSE06 relaxed the atoms to 0.005 eV/Å without strain, and to 0.01 at each strain of the series. DD-r²SCAN and r²SCAN each moved the atoms again, without strain. Each method has its own lattice and elastic constants, and its cutoff's middle is 510 eV in HSE06, 570 eV in DD-r²SCAN and 570 eV in r²SCAN. DD-r²SCAN is a dielectric-dependent global hybrid on r²SCAN, whose 18.4% of exact exchange is the inverse of r²SCAN's optical permittivity. G₀W₀ gives only the slope of the host's gap, on r²SCAN's orbitals and lattice and among 6×6×2 k-points, and warned that its gap or screening isn't converged. Each relaxed cell was searched for lower electronic states, with an open shell's net spin held. A strained one starts from the unstrained structure and magnetic order, so another form may come lower under strain. Dipoles come from the stress less the perfect supercell's, averaged over the defect's own symmetry. Charged formation energies have Kumagai and Oba's correction, with r²SCAN's static permittivity and its slope in the strain. Their dipoles take the band edge's own slope, in place of the program's estimated offset.", "known_error": "Against measurements, and as a share of their mean size, HSE06 missed the volumes of 12 dopants in Si, Ge, GaAs and diamond by 20% on average, the pressure shifts of 16 levels in Si, Ge, GaAs and InP by 19%, and the traceless dipoles of 6 defects in Si and diamond by 26%, with every clear sign right. Most of those levels' shifts are largely the band's own. No other host was checked, and so no oxide or nitride.", "definitions": "Strain and stress are positive in tension. The conventional cell's a lies along x and its b in the plane of x and y, and tensors are listed as xx, yy, zz, yz, xz and xy. The elastic dipole is minus the formation energy's slope in the strain, with the atoms' chemical potentials fixed. The relaxation volume is that energy's slope in the pressure, where 1 Å³ is 6.24 meV/GPa. It's the crystal's change of volume at a fixed number of sites. An atom's listed neighbours are only its nearest, and may leave out bonds that are over about a tenth longer. A charged defect's values depend on where its electrons go, and have the Fermi level tied to the valence band's top unless they name the conduction band. Where a strain splits either edge, dipoles and slopes take its mean, while the series takes the highest valence state and the lowest conduction one. Under biaxial strain the crystal is a film on the named plane with a free face, and under uniaxial stress a bar along the named direction with free sides, both by linear elasticity. Slopes are for the printed orientation under each equivalent plane or direction. The series takes at each sign the one that lowers the energy most, as if the defect could turn. Each charge is oriented and turned by itself, so the difference of two charges' printed slopes needn't be a level's. The values hold only for the printed form and its copies under the host's symmetry. Any form on an unlike site or along an unlike bond (basal instead of along c, or the reverse) wasn't strained, though it can lie close in energy and have slopes of the other sign.", "notes": ["At the charge +1: Another spin lay close in the search, so the spin is uncertain.", "The charge +1 has no result. In HSE06 a carrier spread over the supercell, so the defect doesn't hold this charge here.", "By the search it can also take the charge +4, at which it wasn't strained."], "host_crystal": {"space_group": "P6_3mc", "a_b_c_Å": {"HSE06": [3.185, 3.185, 5.178], "DD-r²SCAN": [3.171, 3.171, 5.157], "r²SCAN": [3.184, 3.184, 5.184]}, "volume_per_atom_Å3": {"HSE06": 11.37, "DD-r²SCAN": 11.23, "r²SCAN": 11.38}, "bulk_modulus_GPa": {"HSE06": 199, "DD-r²SCAN": 209, "r²SCAN": 196}, "elastic_constants_in_HSE06_GPa": {"C11": 368, "C12": 134, "C13": 96, "C33": 402, "C44": 101, "C66": 117}, "band_gap_eV": {"HSE06": 3.22, "DD-r²SCAN": 3.81, "r²SCAN": 2.37}, "gap_under_pressure_meV_per_GPa": {"HSE06": 38.6, "DD-r²SCAN": 37.6, "r²SCAN": 35.7, "G₀W₀": 46.2}, "dipole_to_add_per_unit_charge_for_the_conduction_band_in_HSE06_eV": [5.9, 5.9, 11.2, 0.0, 0.0, 0.0]}, "states": [{"charge": 3, "net_spin_μB": 1, "structure_in_HSE06": {"point_group_within_0.04_Å": "m", "in_words": "One Ti lies between the sites, with 1 N at 1.83 Å, 4 N at 2.17 to 2.27 Å and 5 Ga at 2.47 to 2.58 Å. One Ga lies between the sites, with 3 N at 1.83 to 1.95 Å, 1 N at 2.19 Å, 1 Ti at 2.47 Å and 1 Ga at 2.63 Å. A site of Ga, which in the perfect crystal has 4 neighbours at a mean 1.95 Å, is empty, with 2 N at 1.94 Å and 2 N at 2.10 to 2.13 Å from its middle. The largest moments, in μB, are 0.78 on Ti.", "nearest_atoms_Å": ["Ga -0.52 0.30 -0.90", "Ti 0.90 -0.52 0.94", "N -2.10 1.22 -0.78", "N -0.34 0.20 2.06", "N -0.32 -1.62 -0.63", "N 1.25 1.08 -0.63", "N 1.19 -2.46 1.86", "N 2.72 0.20 1.86", "N -0.40 0.23 -3.09", "Ga 1.27 -2.75 -0.15", "Ga 3.02 0.27 -0.15", "Ga 1.25 1.29 2.73", "Ga -0.49 -1.73 2.73", "Ga -2.13 1.23 -2.76"]}, "Bader_charges_and_volumes_in_HSE06": "Ti +1.70 e and 8.1 Å³; Ga +1.60 e and 9.0 Å³; the perfect host's Ga +1.69 e and 9.1 Å³; the perfect host's N -1.69 e and 13.7 Å³", "elastic_dipole_eV": {"HSE06": [23.4, 23.4, 13.5, 0.7, -1.2, 0.0], "DD-r²SCAN": [24.4, 24.5, 14.2, 0.7, -1.3, 0.1], "r²SCAN": [24.5, 24.7, 14.2, 0.8, -1.4, 0.2]}, "relaxation_volume_Å3": {"HSE06": 16.2, "DD-r²SCAN": 16.1, "r²SCAN": 17.3}, "relaxation_volume_with_the_Fermi_level_at_the_conduction_band_Å3": {"HSE06": 34.7, "DD-r²SCAN": 34.2, "r²SCAN": 34.4}, "slopes_of_the_formation_energy": {"meV_per_%_of_biaxial_strain": {"(0 0 1)": {"HSE06": -404, "DD-r²SCAN": -420, "r²SCAN": -426}}, "meV_per_%_of_strain_under_uniaxial_stress": {"[1 0 0], [1 1 0], [0 1 0]": {"HSE06": -137, "DD-r²SCAN": -141, "r²SCAN": -144}}}}, {"charge": 2, "net_spin_μB": 2, "structure_in_HSE06": {"point_group_within_0.04_Å": "3m", "in_words": "One Ti lies between the sites, with 3 N at 2.12 Å, 3 Ga at 2.34 Å, 3 N at 2.34 Å and 3 Ga at 2.65 Å. The host's other largest moves are Ga by 0.30 Å and Ga by 0.30 Å. The largest moments, in μB, are 1.35 on Ti.", "nearest_atoms_Å": ["Ti 0.00 0.00 0.00", "N 0.00 -1.83 1.06", "N -1.59 0.92 1.06", "N 1.59 0.92 1.06", "Ga 0.00 -2.10 -1.04", "N -1.57 -0.91 -1.48", "Ga -1.81 1.05 -1.04", "N 1.57 -0.91 -1.48", "Ga 1.81 1.05 -1.04", "N 0.00 1.81 -1.48", "Ga 0.00 1.95 1.80", "Ga -1.69 -0.97 1.80", "Ga 1.69 -0.97 1.80"]}, "Bader_charges_and_volumes_in_HSE06": "Ti +1.39 e and 8.3 Å³", "elastic_dipole_eV": {"HSE06": [21.6, 21.6, 9.8, 0.0, 0.0, 0.0], "DD-r²SCAN": [22.7, 22.7, 10.5, 0.0, 0.0, 0.0], "r²SCAN": [22.5, 22.5, 11.0, 0.0, 0.0, 0.0]}, "relaxation_volume_Å3": {"HSE06": 14.2, "DD-r²SCAN": 14.3, "r²SCAN": 15.3}, "relaxation_volume_with_the_Fermi_level_at_the_conduction_band_Å3": {"HSE06": 26.6, "DD-r²SCAN": 26.3, "r²SCAN": 26.7}, "slopes_of_the_formation_energy": {"meV_per_%_of_biaxial_strain": {"(0 0 1)": {"HSE06": -385, "DD-r²SCAN": -403, "r²SCAN": -399}}, "meV_per_%_of_strain_under_uniaxial_stress": {"[1 0 0], [1 1 0], [0 1 0]": {"HSE06": -131, "DD-r²SCAN": -136, "r²SCAN": -135}}}}], "levels": [{"transition": "(+3/+2)", "above_the_valence_band_eV": {"HSE06": 1.9, "DD-r²SCAN": 2.04, "r²SCAN": 1.4}, "growth_of_its_distance_from_the_valence_band_meV_per_GPa": {"HSE06": -12, "DD-r²SCAN": -12, "r²SCAN": -13}, "growth_of_its_distance_from_the_conduction_band_meV_per_GPa": {"HSE06": 51, "DD-r²SCAN": 49, "r²SCAN": 48}}], "agreement_of_the_methods": "Each of the defect's volumes and slopes has 3 methods. Of the 10 that aren't close to zero, they agree on every sign, and their range is a median 5% of the largest size. They agree on the order of the charges' volumes.", "series_in_HSE06": {"hydrostatic_pressure": {"volume_change_%": [-1.5, 0.0, 1.5], "pressure_GPa": [3.09, 0.0, -2.88], "band_gap_eV": [3.341, 3.225, 3.11], "charge_+3": {"change_in_formation_energy_meV": [303, 0, -294], "the_same_at_the_conduction_band_meV": [651, 0, -639], "mean_distance_from_Ti_to_its_1_nearest_N_Å": [1.826, 1.828, 1.83]}, "charge_+2": {"change_in_formation_energy_meV": [267, 0, -258], "the_same_at_the_conduction_band_meV": [499, 0, -488], "mean_distance_from_Ti_to_its_6_nearest_N_Å": [2.219, 2.231, 2.243]}, "(+3/+2)_above_the_valence_band_eV": [1.869, 1.904, 1.94]}, "biaxial_strain_on_(0 0 1)": {"strain_%": [-2.0, -1.0, 0.0, 1.0, 2.0], "stress_GPa": [-9.77, -4.71, 0.0, 4.37, 8.4], "volume_change_per_unit_strain": 1.52, "band_gap_eV": [3.321, 3.282, 3.225, 3.094, 2.944], "rise_of_the_valence_top_beyond_its_mean_slope_meV": [15, 4, 0, 62, 137], "charge_+3": {"change_in_formation_energy_meV": [853, 415, 0, -217, -396], "the_same_at_the_conduction_band_meV": [1141, 586, 0, -610, -1239], "mean_distance_from_Ti_to_its_1_nearest_N_Å": [1.817, 1.823, 1.828, 1.833, 1.838]}, "charge_+2": {"change_in_formation_energy_meV": [810, 395, 0, -258, -485], "the_same_at_the_conduction_band_meV": [1002, 509, 0, -520, -1047], "mean_distance_from_Ti_to_its_6_nearest_N_Å": [2.214, 2.222, 2.231, 2.24, 2.249]}, "(+3/+2)_above_the_valence_band_eV": [1.862, 1.884, 1.904, 1.863, 1.815]}, "uniaxial_stress_along_[1 0 0]_unless_another_is_named": {"strain_%": [-1.0, 0.0, 1.0], "stress_GPa": [-3.15, 0.0, 3.02], "volume_change_per_unit_strain": 0.52, "band_gap_eV": [3.206, 3.225, 3.166], "rise_of_the_valence_top_beyond_its_mean_slope_meV": [39, 0, 36], "charge_+3": {"direction": ["[1 0 0]", null, "[1 1 0]"], "change_in_formation_energy_meV": [253, 0, -34], "the_same_at_the_conduction_band_meV": [196, 0, -210], "mean_distance_from_Ti_to_its_1_nearest_N_Å": [1.826, 1.828, 1.829]}, "charge_+2": {"change_in_formation_energy_meV": [207, 0, -61], "the_same_at_the_conduction_band_meV": [169, 0, -179], "mean_distance_from_Ti_to_its_6_nearest_N_Å": [2.228, 2.231, 2.234]}, "(+3/+2)_above_the_valence_band_eV": [1.859, 1.904, 1.877]}}, "run_times": ["HSE06 relaxation and search for lower states of the perfect supercell, in the DFT code (300 atoms): 44 s on one H100.", "HSE06 relaxation and search for lower states, in the DFT code, 3 runs (301 atoms): 1,067 to 2,008 s each on 32 vCPUs (AMD EPYC, Intel Xeon).", "HSE06 relaxations and searches for lower states under strain of the perfect supercell, in the DFT code, 4 runs (300 atoms): 83 to 145 s each on one H200.", "HSE06 relaxations and searches for lower states under strain, in the DFT code, 2 runs (301 atoms): 16,756 to 18,004 s each on 32 vCPUs (AMD EPYC 9755).", "DD-r²SCAN relaxation and search for lower states of the perfect supercell, in the DFT code (300 atoms): 58 s on one H200.", "DD-r²SCAN relaxation and search for lower states, in the DFT code, 2 runs (301 atoms): 70 to 83 s each on one H100.", "r²SCAN relaxation and search for lower states of the perfect supercell, in the DFT code (300 atoms): 103 s on 32 vCPUs (AMD EPYC).", "r²SCAN relaxation and search for lower states, in the DFT code, 2 runs (301 atoms): 387 to 999 s each on 32 vCPUs (Intel Xeon)."]}